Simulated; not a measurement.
{"formula": "Tm2H4S", "space_group": "R-3m", "property": "orbital make-up of the electronic states", "method": {"name": "r²SCAN, with Löwdin's projections of the states", "program": "our DFT code", "known_error": "In our tests on 61 crystals, our DFT code and VASP agreed within 0.05 eV on a centre and 1 point on a share nine times in ten, but another choice of orbitals often changes a share by 10 to 60% of itself, and typically moves a centre by 0.1 eV, or by 0.3 for an early metal's d and 0.7 for a metal's p."}, "notes": ["Our DFT code projects the states on free atoms' orbitals, made orthogonal by Löwdin's method, and our own script averages over energy, so counts and shares are approximate.", "A shell's centre is the mean energy of the middle 80% of its filled states, over all its element's atoms, and its marks are the means around their 10% and 90% points. Its count includes its share of the bonds, so a formally empty shell has one too.", "Energies are from the valence-band top, and states are counted down to −12 eV, or −17 for Tm 5d and S 3p. A shell may have gaps between its marks, so its centre is a mean and needn't be a level. Weight in a distant band can pull a mark far out, and the centre too.", "The shares of the highest filled and the lowest empty state are means over any states that are degenerate with them. Those within 0.3 eV can differ, since a flatter band nearby can outweigh that state.", "The rest of the states lies in shells that aren't named, such as most elements' outer s, or in no orbital, as between the atoms. Most metals' empty p shells aren't projected on, so their neighbours' counts and shares take in part of that weight.", "The d shell of Tm is wide enough to take in part of the neighbours' states, so its weight in the filled states can be too high.", "The remaining notes are on the crystal's structure and ground state.", "Tm is calculated as trivalent, with its 4f electrons held in the core, so their moment and levels are left out. Its PAW file is pslibrary's, regenerated with an added f projector that was set by agreement with VASP.", "Tm's empty 4f level may really lie below the conduction band, and narrow the gap.", "The gap in r²SCAN is typically 20 to 30% too narrow, by our tests."], "structure": {"cell": {"a": 3.634, "c": 20.477}, "sites": [["Tm", "6c", 0, 0, 0.2433], ["H", "6c", 0, 0, 0.1378], ["H", "6c", 0, 0, 0.4329], ["S", "3a", 0, 0, 0]], "relaxed_in": "r²SCAN", "starting_structure": "a guess, made by putting other elements into another crystal's structure, and relaxing or resizing it with learned potentials"}, "values": {"filled_shells": {"Tm 5d": {"electrons_per_atom": 2.0, "centre_eV": -4.37, "lower_mark_eV": null, "upper_mark_eV": -2.8}, "H 1s": {"electrons_per_atom": 1.2, "centre_eV": -4.54, "lower_mark_eV": -7.0, "upper_mark_eV": -2.6}, "S 3p": {"electrons_per_atom": 4.7, "centre_eV": -3.92, "lower_mark_eV": -5.9, "upper_mark_eV": -2.8}}, "shares_within_0.3_eV_of_the_valence_band_top_percent": {"H 1s": 84, "Tm 5d": 9, "S 3p": 2, "the rest": 5}, "shares_within_0.3_eV_of_the_conduction_band_bottom_percent": {"Tm 5d": 86, "S 3p": 5, "H 1s": 1, "the rest": 8}, "shares_of_the_highest_filled_state_percent": {"H 1s": 93, "S 3p": 3, "Tm 5d": 1, "the rest": 4}, "shares_of_the_lowest_empty_state_percent": {"Tm 5d": 92, "S 3p": 3, "the rest": 5}}, "ground_state": {"method": "r²SCAN", "program": "our DFT code", "energy_above_hull_meV_per_atom": 0, "magnetic_order_without_4f_moments": "none"}, "notes_on_the_results": {"notes": ["Part of Tm 5d lies far down, among the s bands, which pull its lower mark down to −8.4 eV, so that isn't given as a value."]}, "run_times": {"this_property": ["Our DFT code, r²SCAN single point with density of states (7 atoms, 8×8×8 k-mesh, 18×18×18 k-mesh for the density of states): 10 s on 16 vCPUs (Intel Xeon)."]}}